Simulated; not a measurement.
{"material": "Fm-3m CdF₂(110) on I-42d CuBSe₂(101)", "family": "junctions of semiconductors and insulators", "design": {"substrate": "CuBSe2", "film": "CdF2", "fit": 1}, "method": "One abrupt interface between two stoichiometric slabs in vacuum, at 0 K, with the film strained to the substrate. Indices are on the axes of each space group's standard setting. Each crystal was relaxed beforehand in r²SCAN+rVV10 in VASP. The learned potential PET-MAD ranked its faces and endings, and with D3 chose the arrangement, and but for magnetic metals and some other magnets set the film's thinning and inner displacements and each slab's far face, which DFT holds as they are. r²SCAN+rVV10 in our DFT code (PAW, 480 eV, dipole correction) relaxed up to 6 Å on each side of the interface, and the same atoms of each slab alone, for up to three pairs of endings. The values are those of the pair with the highest work of separation less the cost of its two cuts, which is the potential's less what the bare slabs gain in DFT. Band edges are those of the unstrained bulk crystals in HSE06, plus any spin–orbit shift from r²SCAN in VASP, lined up by the atoms' potentials in each slab's middle, and followed to the interface along any field there.", "check_against_measurements": {"summary": "The valence offsets were compared with published measurements on 103 pairs, whatever face was measured, and the conduction offsets on 40, many of them derived from measured gaps. They were 0.91 and 0.93 eV off (root mean square). Half of the valence offsets were within 0.38 eV, but 19 missed by over 1 eV, and the worst by 3.9 eV. Sorted afterwards, those with a face that is said to be made neutral by a partly filled plane, or with a warning of a field, did no better than predicting no change, and those with a gap of over 6 eV were about 1.2 eV off. The work and the dipole are unchecked. About a fifth of the library was added after this comparison: most of its magnets, ordered alloys and semimetals, every crystal of over 24 atoms, and those with Pr, Nd or a noble gas.", "properties": {"valence offset": {"bar": "missed, with a mean error in a change of 0.92 eV, against a bar of 0.35 and 1.76 for predicting no change", "least_change_taken_as_resolved": "0.95 eV"}, "conduction offset": {"bar": "missed, with a mean error in a change of 0.70 eV, against a bar of 0.35 and 1.42 for predicting no change", "least_change_taken_as_resolved": "0.95 eV"}}}, "known_limit": "Our DFT code often warns that a k-mesh, which is shifted off Γ, lacks the crystal's symmetry. For 107 bulk crystals with that warning, the HSE06 gaps were within 0.1 eV of VASP's. Its effect on the slabs is untested.", "warnings": ["Nothing tests how far the two crystals would react in time, or whether this interface could be grown. Other faces, endings or oxygen contents can give very different values."], "caution": "Some of these results are doubtful; see the notes after them.", "substrate": {"formula": "CuBSe2", "space_group": "I-42d", "lattice_lengths_A": [5.273, 5.273, 9.643], "face": "(101)", "cells_in_the_ending": 1, "outer_planes_before_relaxing": "Cu, Se at 0.6 Å, Cu at 1.2 Å, Se at 1.9 Å", "on_the_relaxed_bare_face": "each element's outermost atom lies at a depth of 0.0 Å for Se, 0.3 Å for Cu and 1.9 Å for B", "hse06_gap_eV": 2.34, "r2scan_rvv10_gap_without_spin_orbit_coupling_eV": 1.66, "spin_orbit_coupling_included": true, "bare_ionisation_energy_eV": 5.24, "bare_electron_affinity_eV": 2.9}, "film": {"formula": "CdF2", "space_group": "Fm-3m", "lattice_lengths_A": [5.378, 5.378, 5.378], "face": "(110)", "cells_in_the_ending": 1, "outer_planes_before_relaxing": "CdF₂, CdF₂ at 1.9 Å", "on_the_relaxed_bare_face": "each element's outermost atom lies at a depth of 0.0 Å for F and 0.2 Å for Cd", "note": "The lattice lengths are the unstrained crystal's, and the bare levels the strained film's.", "hse06_gap_eV": 5.22, "r2scan_rvv10_gap_without_spin_orbit_coupling_eV": 3.74, "spin_orbit_coupling_included": true, "bare_ionisation_energy_eV": 9.06, "bare_electron_affinity_eV": 3.83}, "fit": "3 cells of CdF₂(110) on 2 of CuBSe₂(101), with [001] along [010], in 58.0 Å² and 154 atoms; the film is strained by −1.9% and −3.7% in the plane and +3.6% along its normal", "values": {"valence_offset_eV": -4.35, "conduction_offset_eV": -1.47, "work_of_separation_J_per_m2": 0.64, "shortest_distance_across_A": 2.02, "interface_dipole_eV": -0.54, "alignment": "staggered (type II), with the lower conduction edge in CdF₂ and the higher valence edge in CuBSe₂"}, "standard_errors": {"valence_offset_eV": 0.2, "conduction_offset_eV": 0.2, "interface_dipole_eV": 0.2}, "definitions": {"valence_offset_eV": "The film's valence edge less the substrate's.", "conduction_offset_eV": "The film's conduction edge less the substrate's.", "work_of_separation_J_per_m2": "The energy to part the interface into two relaxed slabs, with the film still strained.", "shortest_distance_across_A": "The shortest distance between an atom of the substrate and one of the film.", "interface_dipole_eV": "How far joining raises the film's levels against the substrate's, from where a common vacuum level puts them.", "standard_errors": "Rough allowances for tied endings, a field in a slab, charge in r²SCAN's bands or a semimetal's gap on the k-mesh. They aren't statistical, and leave out the method's own error."}, "search": ["the learned potential PET-MAD, with D3's dispersion, relaxed 32 placings of 2 pairs of endings, and has a work of separation of 0.80 J/m² for this one", "CuBSe₂ ends, before relaxing and in one cell of its face, in Cu, Se at 0.6 Å, Cu at 1.2 Å, Se at 1.9 Å", "CdF₂ ends, before relaxing and in one cell of its face, in CdF₂, CdF₂ at 1.9 Å"], "other_endings": ["in the same DFT with CuBSe₂ ending in Se, B at 0.4 Å, Se at 0.9 Å, B at 1.5 Å, which ranks 0.30 J/m² behind: valence offset −3.04 eV, conduction offset −0.16 eV, dipole +0.28 eV and work of separation 0.34 J/m², with a bare ionisation energy of 5.74 eV for CuBSe₂ and F–Se nearest across (its joined cell's furthest atom, of B, moved 0.78 Å)"], "bonding": "shortest distance across 2.02 Å (F–Cu, the film's atom first); contacts within 1.17 times their covalent radii and 0.7 Å of both atoms' shortest: F–Cu 5.2 per nm² at 2.02–2.13 Å, Cd–Se 1.7 per nm² at 2.71 Å, Cd–Cu 1.7 per nm² at 2.78 Å", "structure": {"cell_A": [[5.273, 0.0, 0.0], [0.0, 10.991, 0.0], [0.0, 0.0, 50.4]], "symbols": "Se B Se B Se Cu Se Cu Se B Se B Se Cu Se Cu Se B Se B Se Cu Se Cu Se B Se B Se Cu Se Cu Se B Se B Se Cu Se Cu Se B Se B Se Cu Se Cu Se B Se B Se Cu Se Cu Se B Se B Se Cu Se Cu Cd F F Cd F F Cd F F Cd F F Cd F F Cd F F Cd F F Cd F F Cd F F Cd F F Cd F F Cd F F Cd F F Cd F F Cd F F Cd F F Cd F F Cd F F Cd F F Cd F F Cd F F Cd F F Cd F F Cd F F Cd F F Cd F F Cd F F Cd F F Cd F F Cd F F", "substrate_atoms": 64, "positions_from_the_learned_potential_A": [[3.92, 0.52, 6.58], [2.93, 1.99, 7.46], [3.73, 3.81, 7.27], [5.27, 10.91, 7.99], [1.24, 1.63, 8.39], [5.22, 3.47, 9.12], [1.57, 5.07, 9.75], [2.64, 1.29, 10.28], [3.95, 3.1, 11.1], [2.63, 4.66, 11.47], [1.08, 0.86, 12.04], [5.27, 2.55, 12.62], [1.32, 4.12, 12.98], [2.64, 0.44, 13.78], [4.2, 2.13, 14.35], [2.64, 3.82, 14.93], [1.32, 0.13, 15.72], [5.27, 1.7, 16.09], [1.08, 3.39, 16.67], [5.27, 5.08, 17.25], [3.96, 1.16, 17.61], [2.64, 2.97, 18.4], [4.2, 4.65, 18.97], [5.23, 0.82, 19.59], [1.32, 2.62, 20.31], [0.02, 4.19, 20.7], [3.75, 0.38, 21.37], [2.62, 2.1, 21.86], [3.96, 3.68, 22.21], [0.03, 0.09, 23.21], [1.78, 1.66, 23.63], [0.13, 3.13, 24.0], [1.28, 6.02, 6.58], [0.29, 7.49, 7.46], [1.09, 9.31, 7.27], [2.63, 5.41, 7.99], [3.87, 7.13, 8.39], [2.58, 8.97, 9.12], [4.2, 10.56, 9.75], [0.0, 6.79, 10.28], [1.32, 8.59, 11.1], [5.27, 10.15, 11.47], [3.71, 6.36, 12.04], [2.64, 8.05, 12.62], [3.96, 9.62, 12.98], [5.27, 5.93, 13.78], [1.56, 7.62, 14.35], [5.27, 9.31, 14.93], [3.96, 5.62, 15.72], [2.64, 7.2, 16.09], [3.71, 8.89, 16.67], [2.64, 10.58, 17.25], [1.32, 6.65, 17.61], [5.27, 8.46, 18.4], [1.56, 10.16, 18.99], [2.63, 6.3, 19.56], [3.9, 8.16, 20.29], [2.63, 9.74, 20.75], [1.04, 5.91, 21.26], [5.18, 7.62, 21.81], [1.23, 9.2, 22.23], [2.89, 5.72, 22.66], [4.46, 7.16, 23.65], [2.27, 7.91, 23.83], [0.76, 3.71, 43.63], [2.04, 1.88, 43.82], [4.74, 1.88, 43.82], [3.39, 1.88, 41.9], [4.72, 3.71, 41.77], [2.06, 3.71, 41.77], [0.76, 3.71, 39.82], [2.1, 1.87, 39.84], [4.68, 1.87, 39.85], [3.39, 1.88, 37.88], [4.73, 3.71, 37.88], [2.05, 3.71, 37.88], [0.76, 3.71, 35.91], [2.1, 1.88, 35.91], [4.69, 1.88, 35.91], [3.39, 1.88, 33.94], [4.73, 3.71, 33.94], [2.05, 3.71, 33.94], [0.76, 3.71, 31.97], [2.1, 1.88, 31.97], [4.69, 1.88, 31.97], [3.38, 1.89, 30.08], [4.74, 3.62, 29.93], [2.04, 3.73, 29.98], [0.79, 3.67, 28.03], [2.25, 1.91, 28.06], [4.83, 1.81, 27.55], [3.25, 1.84, 25.96], [4.52, 3.8, 25.61], [1.95, 3.79, 26.09], [0.76, 7.37, 43.63], [2.04, 5.54, 43.82], [4.74, 5.54, 43.82], [3.39, 5.54, 41.9], [4.72, 7.37, 41.77], [2.06, 7.37, 41.77], [0.76, 7.37, 39.82], [2.1, 5.54, 39.84], [4.68, 5.54, 39.85], [3.39, 5.54, 37.88], [4.73, 7.37, 37.88], [2.05, 7.37, 37.88], [0.76, 7.37, 35.91], [2.1, 5.54, 35.91], [4.69, 5.54, 35.91], [3.39, 5.54, 33.94], [4.73, 7.37, 33.94], [2.05, 7.37, 33.94], [0.76, 7.37, 31.97], [2.1, 5.54, 31.97], [4.69, 5.54, 31.97], [3.39, 5.53, 30.05], [4.71, 7.38, 29.94], [2.04, 7.37, 30.03], [0.7, 7.39, 28.08], [2.05, 5.63, 28.07], [4.66, 5.38, 28.04], [3.29, 5.56, 26.2], [4.5, 7.38, 26.43], [1.94, 7.41, 25.77], [0.76, 0.05, 43.63], [2.04, 9.2, 43.82], [4.74, 9.21, 43.82], [3.39, 9.2, 41.9], [4.72, 0.04, 41.77], [2.06, 0.04, 41.77], [0.76, 0.04, 39.82], [2.1, 9.2, 39.84], [4.68, 9.2, 39.85], [3.39, 9.2, 37.88], [4.73, 0.04, 37.88], [2.05, 0.04, 37.88], [0.76, 0.04, 35.91], [2.1, 9.2, 35.91], [4.69, 9.2, 35.91], [3.39, 9.2, 33.94], [4.73, 0.04, 33.94], [2.05, 0.04, 33.94], [0.76, 0.04, 31.97], [2.1, 9.2, 31.97], [4.69, 9.2, 31.97], [3.4, 9.21, 30.05], [4.75, 0.12, 29.95], [2.08, 0.03, 30.0], [0.87, 0.08, 28.1], [2.13, 9.1, 28.06], [4.71, 9.42, 27.96], [3.38, 9.25, 26.13], [4.44, 10.92, 25.08], [1.98, 10.96, 26.18]], "relaxed_positions_A": [[3.92, 0.52, 6.58], [2.93, 1.99, 7.46], [3.73, 3.81, 7.27], [5.27, 10.91, 7.99], [1.24, 1.63, 8.39], [5.22, 3.47, 9.12], [1.57, 5.07, 9.75], [2.64, 1.29, 10.28], [3.95, 3.1, 11.1], [2.63, 4.66, 11.47], [1.08, 0.86, 12.04], [5.27, 2.55, 12.62], [1.32, 4.12, 12.98], [2.64, 0.44, 13.78], [4.2, 2.13, 14.35], [2.64, 3.82, 14.93], [1.32, 0.13, 15.72], [5.27, 1.7, 16.09], [1.08, 3.39, 16.67], [5.27, 5.08, 17.25], [3.96, 1.16, 17.61], [2.64, 2.97, 18.4], [4.2, 4.66, 18.98], [5.22, 0.82, 19.59], [1.31, 2.63, 20.32], [0.01, 4.2, 20.7], [3.74, 0.4, 21.38], [2.6, 2.1, 21.85], [3.94, 3.68, 22.21], [0.01, 0.11, 23.2], [1.76, 1.67, 23.64], [0.08, 3.14, 23.95], [1.28, 6.02, 6.58], [0.29, 7.49, 7.46], [1.09, 9.31, 7.27], [2.63, 5.41, 7.99], [3.87, 7.13, 8.39], [2.58, 8.97, 9.12], [4.2, 10.56, 9.75], [0.0, 6.79, 10.28], [1.32, 8.59, 11.1], [5.27, 10.15, 11.47], [3.71, 6.36, 12.04], [2.64, 8.05, 12.62], [3.96, 9.62, 12.98], [5.27, 5.93, 13.78], [1.56, 7.62, 14.35], [5.27, 9.31, 14.93], [3.96, 5.62, 15.72], [2.64, 7.2, 16.09], [3.71, 8.89, 16.67], [2.64, 10.58, 17.25], [1.32, 6.65, 17.61], [5.27, 8.46, 18.4], [1.56, 10.16, 19.0], [2.6, 6.31, 19.58], [3.89, 8.16, 20.31], [2.62, 9.74, 20.75], [1.03, 5.92, 21.3], [5.16, 7.63, 21.82], [1.21, 9.21, 22.25], [2.85, 5.7, 22.73], [4.46, 7.18, 23.71], [2.29, 7.91, 23.8], [0.79, 3.7, 43.55], [2.08, 1.87, 43.74], [4.78, 1.87, 43.74], [3.42, 1.87, 41.82], [4.76, 3.7, 41.69], [2.1, 3.7, 41.69], [0.79, 3.7, 39.74], [2.14, 1.86, 39.77], [4.72, 1.86, 39.77], [3.43, 1.87, 37.8], [4.77, 3.7, 37.8], [2.09, 3.7, 37.8], [0.79, 3.7, 35.83], [2.13, 1.87, 35.83], [4.72, 1.87, 35.83], [3.43, 1.87, 33.86], [4.77, 3.7, 33.86], [2.09, 3.7, 33.86], [0.79, 3.7, 31.89], [2.13, 1.87, 31.89], [4.72, 1.87, 31.89], [3.42, 1.88, 29.93], [4.78, 3.62, 29.91], [2.08, 3.71, 29.93], [0.78, 3.66, 27.9], [2.2, 1.9, 27.99], [4.76, 1.79, 27.65], [3.32, 1.82, 25.86], [4.66, 3.77, 25.74], [2.04, 3.77, 26.05], [0.79, 7.36, 43.55], [2.08, 5.53, 43.74], [4.78, 5.53, 43.74], [3.42, 5.53, 41.82], [4.76, 7.36, 41.69], [2.1, 7.36, 41.69], [0.79, 7.36, 39.74], [2.14, 5.53, 39.77], [4.72, 5.53, 39.77], [3.43, 5.53, 37.8], [4.77, 7.36, 37.8], [2.09, 7.36, 37.8], [0.79, 7.36, 35.83], [2.13, 5.53, 35.83], [4.72, 5.53, 35.83], [3.43, 5.53, 33.86], [4.77, 7.36, 33.86], [2.09, 7.36, 33.86], [0.79, 7.36, 31.89], [2.13, 5.53, 31.89], [4.72, 5.53, 31.89], [3.42, 5.51, 29.93], [4.76, 7.37, 29.88], [2.08, 7.36, 29.98], [0.75, 7.38, 27.97], [2.08, 5.59, 28.01], [4.68, 5.37, 28.01], [3.3, 5.54, 26.08], [4.4, 7.36, 26.52], [1.85, 7.37, 25.81], [0.79, 0.04, 43.55], [2.08, 9.19, 43.74], [4.78, 9.2, 43.74], [3.42, 9.19, 41.82], [4.76, 0.03, 41.69], [2.1, 0.03, 41.69], [0.79, 0.03, 39.74], [2.14, 9.19, 39.77], [4.72, 9.19, 39.77], [3.43, 9.19, 37.8], [4.77, 0.03, 37.8], [2.09, 0.03, 37.8], [0.79, 0.03, 35.83], [2.13, 9.19, 35.83], [4.72, 9.19, 35.83], [3.43, 9.19, 33.86], [4.77, 0.03, 33.86], [2.09, 0.03, 33.86], [0.79, 0.03, 31.89], [2.13, 9.19, 31.89], [4.72, 9.19, 31.89], [3.44, 9.2, 29.92], [4.79, 0.1, 29.93], [2.11, 0.03, 29.95], [0.88, 0.06, 28.01], [2.15, 9.1, 28.01], [4.71, 9.42, 27.91], [3.39, 9.22, 25.99], [4.54, 10.94, 25.18], [2.02, 10.94, 26.14]], "largest_force_eV_per_A": 0.057}, "notes_on_the_results": {"warnings": ["In r²SCAN's narrower gaps the two crystals' bands overlap, so charge that passes between them may make the offsets too small."]}, "run_times": ["structure search with the learned potential PET-MAD and D3 (154 atoms): 483 s on 16 vCPUs (AMD EPYC).", "r²SCAN+rVV10 potentials and edges of a bulk crystal in our DFT code, 2 runs (3 to 8 atoms): 8 to 9 s each on 16 vCPUs (AMD EPYC).", "HSE06 band edges of a bulk crystal in our DFT code, 2 runs (3 to 8 atoms): 5 to 15 s each on 16 vCPUs (AMD EPYC).", "r²SCAN+rVV10 relaxation of a slab in our DFT code, 5 runs (64 to 154 atoms): 80 to 718 s each on 16 vCPUs (AMD EPYC).", "r²SCAN+rVV10 single point of a slab in our DFT code, 5 runs (64 to 154 atoms): 29 to 208 s each on 16 vCPUs (AMD EPYC)."]}